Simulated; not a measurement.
{"series": "Interstitial N at the dislocations of Mo", "what_changes": "the dislocation", "about": "These values are gathered from the members' own records, and the series may have further members that aren't given here. A pair of members is compared in the methods that have both. The methods disagree on it if two put it in opposite orders, each by more than any stated margin, and it's otherwise too close to tell if one is within that margin. Signs are counted likewise. A percentage is null where the mean size is within the margin. Agreement between methods doesn't show that they're right.", "quantities": [{"quantity": "the binding energy at the best place found, in eV (positive for attraction)", "methods_and_checks": ["Plane-wave PAW DFT, on periodic arrays of dislocations 1 to 4 nm apart. PBEsol relaxed the structures, or RPBE those of Fe, Co and Ni, and the other methods are single points. This kind of calculation narrowly missed its check against measurements. r²SCAN gave 9 of 13 bindings within a factor of 1.5 (median error 18%), while H in Al, N in Fe, O in Ta and Ag in Al were 36 to 70% too weak. Differences between like cases had 13 of 16 signs right, but a median error of 53%, where 50% was allowed. That covers only the hosts Al, Fe, Ni, Cu, Ag, Ta and W."], "members": [{"member": "1/2⟨111⟩ edge dislocation", "PBEsol": 1.62, "r²SCAN": 1.65, "RPBE": 1.51}, {"member": "1/2⟨111⟩ screw dislocation", "PBEsol": 1.47, "r²SCAN": 1.41, "RPBE": 1.34}, {"member": "1/2⟨111⟩ 71° mixed dislocation", "PBEsol": 1.51, "r²SCAN": 1.55, "RPBE": 1.45}, {"member": "⟨100⟩ edge dislocation", "PBEsol": 2.57, "r²SCAN": 2.64, "RPBE": 2.41}], "agreement": {"margin": 0.03, "all methods": {"on_each_member's_sign": {"agree": 4, "disagree": 0}, "on_each_pair's_order": {"agree": 6, "disagree": 0}}, "r²SCAN against PBEsol": {"on_each_member's_sign": {"agree": 4, "disagree": 0}, "on_each_pair's_order": {"agree": 6, "disagree": 0}, "mean_difference": 0.02, "mean_absolute_difference_as_percent_of_the_mean_size": 2.8, "mean_absolute_difference_in_changes_between_members_as_percent_of_their_mean_size": 11.7}, "RPBE against PBEsol": {"on_each_member's_sign": {"agree": 4, "disagree": 0}, "on_each_pair's_order": {"agree": 6, "disagree": 0}, "mean_difference": -0.115, "mean_absolute_difference_as_percent_of_the_mean_size": 6.4, "mean_absolute_difference_in_changes_between_members_as_percent_of_their_mean_size": 9.4}}}]}